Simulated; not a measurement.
{"formula": "Fr4KP4", "space_group": "Cm", "property": "relaxed structure and formation energy", "method": {"name": "r²SCAN+rVV10", "program": "dft", "known_error": "On compounds with a large volume per atom in our tests, it missed measured formation enthalpies by 0.06 eV per atom and volumes by 1.7% on average."}, "notes": ["The values with spin–orbit coupling rest on a further run, with no atom moved and the spins started along c. All the others leave it out.", "The hull is built from a list of measured and predicted phases of these elements, in the same method. Most of those were relaxed by a learned potential and then loosely by DFT, which in a few left the potential's cell as it was.", "A label such as Fr1 counts that element's sites, in the structure's order.", "Our list of phases has no other structure of this formula, so none was compared.", "Nearly all the compounds of Fr from which the hull is built are copies of like elements' compounds, so a missing competing phase is likelier than usual.", "Francium has no stable isotope, so this crystal is radioactive.", "Its gap is called direct or indirect in the zone of the magnetic cell, which is twice as large as the crystal's primitive cell and folds its bands.", "r²SCAN+rVV10 can choose the wrong magnetic order, or give one to a crystal that really has none."], "caution": "Some of these results are doubtful; see the notes after them.", "values": {"formation_energy_eV_per_atom": -0.484, "energy_above_hull_meV_per_atom": 14, "band_gap_eV": 0.2, "gap_is_direct": false, "least_direct_gap_eV": 0.42, "density_g_per_cm3": 5.31, "volume_Å3_per_atom": 36.67, "magnetic_order": "antiferromagnetic", "kind_of_order_is_decided_in_this_method": true, "net_moment_μB_per_formula_unit": 0.0, "formation_energy_with_spin_orbit_eV_per_atom": -0.491, "band_gap_with_spin_orbit_eV": 0.2, "dimensions_of_bonding": 3, "is_polar": true, "nearest_neighbours_Å": {"P–P": 2.18, "K–P": 3.32, "Fr–P": 3.59}, "neighbours": {"Fr1": "6 P at 3.63 to 3.90 Å", "Fr2": "7 P (4 at 3.59, 1 at 3.68 and 2 at 3.76 Å)", "Fr3": "4 P (2 at 3.73 and 2 at 3.75 Å) [FrP₄ square, angles 87 to 93°]", "Fr4": "6 P at 3.63 to 4.08 Å, 1 K at 3.98 Å and 2 Fr at 4.05 Å", "K": "6 P (2 at 3.32, 2 at 3.42 and 2 at 3.46 Å) [1 more P at 4.14 Å]", "P1": "2 P at 2.19 and 2.23 Å (109° apart), 2 K at 3.46 Å and 4 Fr (2 at 3.59 and 2 at 3.63 Å)", "P2": "1 P at 2.19 Å, 2 K at 3.32 Å and 6 Fr at 3.72 to 4.08 Å", "P3": "1 P at 2.18 Å and 8 Fr at 3.59 to 3.92 Å", "P4": "2 P at 2.18 and 2.23 Å (116° apart), 2 K at 3.42 Å and 5 Fr (2 at 3.66, 1 at 3.68 and 2 at 3.76 Å)"}, "shortest_distances_of_other_pairs_Å": {"Fr–K": 3.93}, "lowest_mixture_of_other_formulas": [{"formula": "Fr5P4", "space_group": "C2/m", "share_of_atoms": 0.8, "formation_energy_eV_per_atom": -0.486, "structure_is_by_analogy": true}, {"formula": "K5P4", "space_group": "C2/m", "share_of_atoms": 0.2, "formation_energy_eV_per_atom": -0.547, "structure_is_by_analogy": true}], "energy_above_that_mixture_meV_per_atom": 14}, "structure": {"cell": {"a": 12.551, "b": 5.427, "c": 10.658, "beta": 114.59}, "sites": [["Fr", "2a", 0, 0, 0], ["Fr", "2a", 0.1048, 0, 0.4119], ["Fr", "2a", 0.2445, 0, 0.833], ["Fr", "2a", 0.486, 0, 0.654], ["K", "2a", 0.3368, 0, 0.2429], ["P", "2a", 0.6605, 0, 0.2266], ["P", "2a", 0.7178, 0, 0.0588], ["P", "2a", 0.7814, 0, 0.6119], ["P", "2a", 0.8176, 0, 0.4284]], "relaxed_in": "r²SCAN+rVV10", "before_relaxation": {"source": "a guess, made by putting other elements into another crystal's structure, with its cell estimated from like compounds, by learned potentials and a fit to DFT's volumes", "space_group": "Cm", "cell": {"a": 12.547, "b": 5.466, "c": 10.643, "beta": 113.52}, "sites": [["Fr", "2a", 0, 0, 0], ["Fr", "2a", 0.1123, 0, 0.4152], ["Fr", "2a", 0.2443, 0, 0.83], ["Fr", "2a", 0.4878, 0, 0.654], ["K", "2a", 0.3436, 0, 0.2343], ["P", "2a", 0.6606, 0, 0.2255], ["P", "2a", 0.7164, 0, 0.0525], ["P", "2a", 0.7831, 0, 0.6143], ["P", "2a", 0.8188, 0, 0.4272]]}}, "notes_on_the_results": {"notes": ["DFT reaches this structure both by itself and after a learned potential has taken the relaxation's first steps. No distortion of lower symmetry was looked for, except any that an order of spins or orbitals brings, so the crystal may be unstable against one.", "The formation energy is relative to bcc Fr (a calculated form, as the solid has never been made), bcc K and black P (measured enthalpies usually start from red P or else from white P, which lies higher).", "The relaxed crystal is itself among the listed phases, one built by analogy with a form of Cs₄KP₄.", "In r²SCAN+rVV10, a gap as narrow as this crystal's is often half the real one, or less."]}, "run_times": {"relaxation_and_ground_state": ["The learned potential PET-MAD, first guess at the structure, which DFT may not use (9 atoms): 15 s on 4 vCPUs (AMD EPYC).", "r²SCAN+rVV10 single point, 6 runs (9 atoms): from 30 s (98 k-points, light settings) to 2.3 min (30 k-points, spin-polarised) on 4 vCPUs (Intel Xeon), summing to 7.6 min.", "r²SCAN+rVV10 single point, 16 runs (spin-polarised, light settings): from 14 s (9 atoms, 98 k-points) to 4.3 min (18 atoms, 60 k-points) on 16 vCPUs, summing to 22 min.", "r²SCAN+rVV10 relaxation, 10 runs: from 69 s (9 atoms, 288 k-points, 2 steps) to 25 min (18 atoms, 144 k-points, spin-polarised, 6 steps) on 16 vCPUs, summing to 83 min.", "r²SCAN+rVV10 single point with band energies, 4 runs (18 atoms, spin-polarised): from 2.2 min (24 k-points, bands at 13 k-points) to 11 min (144 k-points, bands at 150 k-points) on 16 vCPUs, summing to 24 min.", "r²SCAN+rVV10+SOC single point with band energies (18 atoms, 24 k-points, bands at 13 k-points): 13 min on 16 vCPUs (Intel Xeon).", "Together these used 38 vCPU-hours."]}}